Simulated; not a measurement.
{"title": "C dissolved in Pd₂Si, between its sites and at its vacancies", "series": ["C in silicides, at vacancies", "C in silicides, between the sites", "Light impurities in Pd₂Si, at Pd vacancies", "Light impurities in Pd₂Si, at Si vacancies", "Light impurities in Pd₂Si, between the sites"], "method": "Plane-wave PAW DFT in VASP 6.6.1, in a neutral periodic cell of the ideal crystal, of fixed size, with no spin–orbit coupling. The supercells have no spin, though PBEsol tested the guest's main structures for a moment. The learned potentials PET-OMat-S 1.0 and PET-MAD-S 1.6 proposed structures and shaped the optimiser's steps, and give none of the values. r²SCAN relaxed them with quicker settings: a coarse 2×2×2 k-mesh, a smearing of 0.2 eV, a cutoff of 400 eV, and softer PAW datasets, some with fewer semicore shells. Those also gave the guest's force constants, by central differences with the host held still. Its final energies are single points at 500 eV, with the recommended or harder datasets, on a 5×5×4 mesh in the coarse mesh's density (Harris's energy), extrapolated from a smearing of 0.1 eV to none. For those each structure was given any symmetry that it had within 0.1 Å, and stretched to those datasets' lattice, which was relaxed at 800 eV. r²SCAN+rVV10, PBEsol and RPBE gave single points at those structures on the coarse mesh, stretched to each one's own lattice (for r²SCAN+rVV10 only to first order, by the pressure), and take r²SCAN's correction for the mesh and its force constants. Each relaxed its own gases and elements.", "search": "Each potential relaxed the guest from starts all over the crystal and within 2.8 Å of each vacancy, and shook the lowest forms. Forms with a neighbour of another element in the vacancy, and the guest at that neighbour's site, were also sought. r²SCAN screened the unlike low ones by single points, and relaxed the likeliest. A lower form can be missed, and the guest meets no other defect or guest. Twenty random cases were searched again, harder and from another seed but with the same potentials. They gave no lower interstitial, and one trap that was 0.04 eV lower. ", "definitions": "A solution energy is that of putting one guest atom in the crystal, in the lowest form found, and is positive where that costs energy. It's static unless it has the zero-point energies, of the guest and the gas alone. At a vacancy the guest may take the empty site or lie beside it, and the removed atom joins its own pure element (face-centred cubic Pd; diamond-cubic Si), so those energies are lower in a crystal that is poor in that element, and the sites are not for one equilibrium. A binding energy is that gained when an interstitial guest meets a vacancy that is already there. A solubility is the guests per host atom in equilibrium with 1 bar of each named gas, for an ideal gas and guests that don't meet. Above about −2 it only says how far the guest's activity must fall for the solution to be dilute, and any compound that the guest forms with the host would cap it. Values at a temperature count the guest's own harmonic vibrations and its equivalent places, but not the host's vibrations, expansion, melting or changes of phase, which can be worth a decade or two. A relaxation volume is the defect's swelling of the crystal at a fixed shape: the rise in the cell's pressure times its volume, over the bulk modulus for an even scaling of the perfect crystal. A free crystal's can differ much where the crystal is anisotropic or its atoms shift under pressure, and a small one even in sign. The strain energy is roughly what the even swelling would release, and hasn't been taken off.", "known_errors": "We found no sound measurement for this sort of guest and host, so these values are unchecked. In tests, a still finer mesh moved solution and binding energies by up to 0.07 eV (6%) in eight cases, harder datasets at 600 eV by up to 0.04 eV (1%) in six, and a self-consistent density moved five solution energies by up to 0.03 eV (1%). Seventeen metals' vacancies were within 3% of a second program's. The fine mesh's own correction can be 0.6 eV (20 to 60%), so the other methods, which borrow it, aren't wholly independent. The cell's size wasn't tested. Relaxation volumes come from the coarse mesh, and were up to 12% off for five interstitials, and probably about 20% for copper's vacancy, though one doubtful test gave 50%.", "host": {"name": "Pd₂Si", "structure": "Fe₂P type", "space_group": "P-62m (189)", "r²SCAN lattice constants, Å": [6.475, 6.475, 3.509], "r²SCAN bulk modulus, under a uniform stretch with no relaxation, GPa": 197, "supercell": "108 sites, about 11 Å or more from their images", "formation energy, eV per atom": {"r²SCAN": -0.69, "r²SCAN+rVV10": -0.7, "PBEsol": -0.76, "RPBE": -0.66}, "r²SCAN mean Bader charges, e": {"Pd": -0.39, "Si": 0.77}}, "forms": {"as an interstitial": {"solution energy, eV": {"from diamond": {"static": {"r²SCAN": 2.5, "r²SCAN+rVV10": 2.52, "PBEsol": 2.6, "RPBE": 2.4}}, "from CH₄, leaving H₂": {"static": {"r²SCAN": 3.85, "r²SCAN+rVV10": 3.74, "PBEsol": 3.89, "RPBE": 3.85}, "with zero-point energies": {"r²SCAN": 3.27, "r²SCAN+rVV10": 3.17, "PBEsol": 3.33, "RPBE": 3.29}}}, "agreement": "r²SCAN, r²SCAN+rVV10, PBEsol and RPBE put the static solution energy from diamond from 2.40 to 2.60 eV, a spread of 8% of r²SCAN's value.", "log₁₀ of the solubility in this form": {"under CH₄ and H₂": {"100 °C": {"r²SCAN": -41.7, "r²SCAN+rVV10": -40.2, "PBEsol": -42.4, "RPBE": -41.9}, "400 °C": {"r²SCAN": -21.0, "r²SCAN+rVV10": -20.2, "PBEsol": -21.4, "RPBE": -21.1}, "800 °C": {"r²SCAN": -11.1, "r²SCAN+rVV10": -10.6, "PBEsol": -11.4, "RPBE": -11.2}}}, "r²SCAN's lowest form": {"form": "The guest lies 1.75 Å from the nearest site, which is one of Si.", "guest's nearest atoms' distances, Å": {"Si": [1.89, 1.89], "Pd": [2.18, 2.18, 2.18]}, "guest's Bader charge, e": -1.54, "guest's Bader volume, Å³": 10.8, "quanta of the guest's vibrations, meV": [46, 46, 87], "relaxation volume, Å³": 7.2, "strain energy of the fixed cell, eV": 0.02, "atoms around the guest (x y z from it, Å)": "Si 0.00 0.00 1.89; Si 0.00 0.00 -1.89; Pd -0.70 -2.06 0.00; Pd -1.43 1.64 0.00; Pd 2.13 0.42 0.00; Pd -2.41 -0.40 1.71; Pd 1.55 -1.89 1.71; Pd 0.86 2.28 1.71; Pd -2.41 -0.40 -1.71; Pd 1.55 -1.89 -1.71; Pd 0.86 2.28 -1.71"}}, "at the Pd vacancy": {"site": "Pd has 2 kinds of site, and its lowest vacancy found is on the Wyckoff site 3g with or without the guest.", "lone vacancy's formation energy, eV": {"r²SCAN": 1.56, "r²SCAN+rVV10": 1.7, "PBEsol": 1.72, "RPBE": 1.45}, "solution energy, with the making of the vacancy, eV": {"from diamond": {"static": {"r²SCAN": 3.83, "r²SCAN+rVV10": 3.99, "PBEsol": 4.15, "RPBE": 3.62}}, "from CH₄, leaving H₂": {"static": {"r²SCAN": 5.17, "r²SCAN+rVV10": 5.21, "PBEsol": 5.45, "RPBE": 5.07}, "with zero-point energies": {"r²SCAN": 4.59, "r²SCAN+rVV10": 4.63, "PBEsol": 4.88, "RPBE": 4.51}}}, "binding energy, eV": {"static": {"r²SCAN": 0.24, "r²SCAN+rVV10": 0.24, "PBEsol": 0.16, "RPBE": 0.23}, "with zero-point energies": {"r²SCAN": 0.24, "r²SCAN+rVV10": 0.24, "PBEsol": 0.16, "RPBE": 0.23}}, "agreement": "r²SCAN, r²SCAN+rVV10, PBEsol and RPBE put the static binding energy from 0.16 to 0.24 eV, a spread of 33% of r²SCAN's value.", "log₁₀ of the vacancies per host atom that would trap half of the guests": {"100 °C": {"r²SCAN": -4.2, "r²SCAN+rVV10": -4.3, "PBEsol": -3.2, "RPBE": -4.1}, "400 °C": {"r²SCAN": -2.8, "r²SCAN+rVV10": -2.9, "PBEsol": -2.2, "RPBE": -2.8}, "800 °C": {"r²SCAN": -2.2, "r²SCAN+rVV10": -2.2, "PBEsol": -1.8, "RPBE": -2.1}}, "in r²SCAN": {"form": "The guest lies 1.76 Å from the nearest site, which is one of Si. Site with no atom of its own within 0.7 Å: Pd (2.1 Å from the guest).", "guest's nearest atoms' distances, Å": {"Si": [1.85, 1.85], "Pd": [2.14, 2.19]}, "guest's Bader charge, e": -1.59, "guest's Bader volume, Å³": 12.9, "quanta of the guest's vibrations, meV": [34, 45, 98], "relaxation volume, Å³": 3.7, "strain energy of the fixed cell, eV": 0.01, "atoms around the guest (x y z from it, Å)": "Si -0.15 0.14 1.84; Si -0.15 0.14 -1.84; Pd 2.10 -0.36 0.00; Pd -1.55 -1.55 0.00; Pd 0.75 -2.15 1.69; Pd 0.75 -2.15 -1.69; Pd 1.46 1.96 1.66; Pd 1.46 1.96 -1.66; Pd -2.55 0.45 1.71; Pd -2.55 0.45 -1.71"}}, "at the Si vacancy": {"site": "Si has 2 kinds of site, and its lowest vacancy found is on the Wyckoff site 2c with or without the guest.", "lone vacancy's formation energy, eV": {"r²SCAN": 2.32, "r²SCAN+rVV10": 2.52, "PBEsol": 2.95, "RPBE": 2.1}, "solution energy, with the making of the vacancy, eV": {"from diamond": {"static": {"r²SCAN": 4.23, "r²SCAN+rVV10": 4.3, "PBEsol": 4.54, "RPBE": 4.13}}, "from CH₄, leaving H₂": {"static": {"r²SCAN": 5.58, "r²SCAN+rVV10": 5.52, "PBEsol": 5.83, "RPBE": 5.58}, "with zero-point energies": {"r²SCAN": 4.97, "r²SCAN+rVV10": 4.91, "PBEsol": 5.23, "RPBE": 4.99}}}, "binding energy, eV": {"static": {"r²SCAN": 0.59, "r²SCAN+rVV10": 0.74, "PBEsol": 1.02, "RPBE": 0.37}, "with zero-point energies": {"r²SCAN": 0.62, "r²SCAN+rVV10": 0.77, "PBEsol": 1.05, "RPBE": 0.4}}, "agreement": "r²SCAN, r²SCAN+rVV10, PBEsol and RPBE put the static binding energy from 0.37 to 1.02 eV, a spread of 110% of r²SCAN's value.", "log₁₀ of the vacancies per host atom that would trap half of the guests": {"100 °C": {"r²SCAN": -9.5, "r²SCAN+rVV10": -11.6, "PBEsol": -15.3, "RPBE": -6.6}, "400 °C": {"r²SCAN": -5.9, "r²SCAN+rVV10": -7.0, "PBEsol": -9.1, "RPBE": -4.3}, "800 °C": {"r²SCAN": -4.3, "r²SCAN+rVV10": -5.0, "PBEsol": -6.3, "RPBE": -3.2}}, "in r²SCAN": {"form": "The guest lies 0.71 Å from the nearest site, which is one of Si. Site with no atom of its own within 0.7 Å: Si (0.7 Å from the guest).", "guest's nearest atoms' distances, Å": {"Pd": [2.2, 2.2, 2.2, 2.23, 2.23, 2.23]}, "guest's Bader charge, e": -0.49, "guest's Bader volume, Å³": 9.3, "quanta of the guest's vibrations, meV": [29, 44, 44], "relaxation volume, Å³": -3.4, "strain energy of the fixed cell, eV": 0.0, "atoms around the guest (x y z from it, Å)": "Pd -2.05 -0.35 -0.73; Pd 1.33 -1.60 -0.73; Pd 0.72 1.95 -0.73; Pd -0.67 -1.80 1.12; Pd -1.23 1.48 1.12; Pd 1.90 0.32 1.12; Si 0.00 0.00 3.08; Pd -0.68 -2.08 -2.56; Pd -1.46 1.63 -2.56; Pd 2.15 0.45 -2.56"}}}, "run_times": ["a perfect crystal, relaxed in r²SCAN in VASP, 5 runs (1 to 9 atoms): 68 to 520 s each on 32 vCPUs (AMD EPYC, Intel Xeon).", "a perfect crystal, relaxed in PBEsol in VASP, 4 runs (1 to 9 atoms): 35 to 534 s each on 32 vCPUs (AMD EPYC, Intel Xeon).", "a perfect crystal, relaxed in RPBE in VASP, 4 runs (1 to 9 atoms): 33 to 388 s each on 32 vCPUs (AMD EPYC, Intel Xeon).", "a perfect crystal, relaxed in r²SCAN+rVV10 in VASP, 4 runs (1 to 9 atoms): 38 to 1,070 s each on 32 vCPUs (AMD EPYC, Intel Xeon).", "a reference gas, relaxed in r²SCAN in VASP, with its vibrations, 2 runs (2 to 5 atoms): 197 to 443 s each on 16 vCPUs (AMD EPYC).", "a reference gas, relaxed in PBEsol in VASP, with its vibrations, 2 runs (2 to 5 atoms): 195 to 223 s each on 16 vCPUs (AMD EPYC).", "a reference gas, relaxed in RPBE in VASP, with its vibrations, 2 runs (2 to 5 atoms): 90 to 269 s each on 16 vCPUs (AMD EPYC, Intel Xeon).", "a reference gas, relaxed in r²SCAN+rVV10 in VASP, with its vibrations, 2 runs (2 to 5 atoms): 550 to 2,214 s each on 16 vCPUs (AMD EPYC).", "single points in r²SCAN and r²SCAN+rVV10 in VASP, with Bader charges by critic2, and r²SCAN's levels on the fine mesh, 9 runs (107 to 109 atoms): 1,600 to 6,299 s each on 32 vCPUs (AMD EPYC, Intel Xeon).", "a PBEsol single point in VASP, on the coarse mesh, 9 runs (107 to 109 atoms): 435 to 723 s each on 16 vCPUs (AMD EPYC, Intel Xeon).", "a RPBE single point in VASP, on the coarse mesh, 9 runs (107 to 109 atoms): 459 to 805 s each on 16 vCPUs (AMD EPYC, Intel Xeon).", "a search for forms and paths with the learned potential PET-OMat-S 1.0, which only proposes structures (109 atoms): 1,517 s on 8 vCPUs (AMD EPYC).", "a search for forms and paths with the learned potential PET-MAD-S 1.6, which only proposes structures (109 atoms): 1,689 s on 8 vCPUs (AMD EPYC).", "the choice of the next runs, with any further paths from the learned potential PET-OMat-S 1.0, 18 runs: 2 to 264 s each on 4 vCPUs (AMD EPYC, Intel Xeon).", "a r²SCAN single point in VASP, to screen a proposed structure, 81 runs (107 to 109 atoms): 387 to 1,298 s each on 16 vCPUs (AMD EPYC, Intel Xeon).", "a r²SCAN relaxation in VASP, with the guest's force constants, 12 runs (108 to 109 atoms): 838 to 6,643 s each on 32 vCPUs (AMD EPYC, Intel Xeon).", "a r²SCAN search for a saddle in VASP, with the guest's force constants and a descent to its ends, 12 runs (109 atoms): 881 to 10,300 s each on 32 vCPUs (AMD EPYC, Intel Xeon).", "a r²SCAN search for a saddle in VASP, from an elastic band, with the guest's force constants and a descent to its ends, 4 runs (109 atoms): 5,443 to 24,744 s each on 32 vCPUs (AMD EPYC).", "PBEsol single points in VASP, with and without spin, 4 runs (108 to 109 atoms): 1,367 to 1,497 s each on 16 vCPUs (AMD EPYC, Intel Xeon).", "a search for single sites' forms with the learned potential PET-MAD-S 1.6, which only proposes structures, 2 runs (107 atoms): 1,439 to 1,622 s each on 4 vCPUs (AMD EPYC).", "a search for single sites' forms with the learned potential PET-OMat-S 1.0, which only proposes structures, 2 runs (107 atoms): 1,088 to 1,209 s each on 4 vCPUs (AMD EPYC).", "a r²SCAN relaxation in VASP, 4 runs (107 atoms): 832 to 959 s each on 32 vCPUs (AMD EPYC, Intel Xeon).", "a search for the guest's forms at a vacancy with the learned potential PET-OMat-S 1.0, which only proposes structures, 4 runs (108 atoms): 300 to 488 s each on 8 vCPUs (AMD EPYC).", "a search for the guest's forms at a vacancy with the learned potential PET-MAD-S 1.6, which only proposes structures, 2 runs (108 atoms): 309 to 622 s each on 8 vCPUs (AMD EPYC)."]}